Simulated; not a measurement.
{"material": "I-42d AgAlSe₂(101) on F-43m InP(110)", "family": "junctions of semiconductors and insulators", "design": {"substrate": "InP", "film": "AgAlSe2", "fit": 1}, "method": "One abrupt interface between two stoichiometric slabs in vacuum, at 0 K, with the film strained to the substrate. Indices are on the axes of each space group's standard setting. Each crystal was relaxed beforehand in r²SCAN+rVV10 in VASP. The learned potential PET-MAD ranked its faces and endings, and with D3 chose the arrangement, and but for magnetic metals and some other magnets set the film's thinning and inner displacements and each slab's far face, which DFT holds as they are. r²SCAN+rVV10 in our DFT code (PAW, 480 eV, dipole correction) relaxed up to 6 Å on each side of the interface, and the same atoms of each slab alone, for up to three pairs of endings. The values are those of the pair with the highest work of separation less the cost of its two cuts, which is the potential's less what the bare slabs gain in DFT. Band edges are those of the unstrained bulk crystals in HSE06, plus any spin–orbit shift from r²SCAN in VASP, lined up by the atoms' potentials in each slab's middle, and followed to the interface along any field there.", "check_against_measurements": {"summary": "The valence offsets were compared with published measurements on 103 pairs, whatever face was measured, and the conduction offsets on 40, many of them derived from measured gaps. They were 0.91 and 0.93 eV off (root mean square). Half of the valence offsets were within 0.38 eV, but 19 missed by over 1 eV, and the worst by 3.9 eV. Sorted afterwards, those with a face that is said to be made neutral by a partly filled plane, or with a warning of a field, did no better than predicting no change, and those with a gap of over 6 eV were about 1.2 eV off. The work and the dipole are unchecked. About a fifth of the library was added after this comparison: most of its magnets, ordered alloys and semimetals, every crystal of over 24 atoms, and those with Pr, Nd or a noble gas.", "properties": {"valence offset": {"bar": "missed, with a mean error in a change of 0.92 eV, against a bar of 0.35 and 1.76 for predicting no change", "least_change_taken_as_resolved": "0.95 eV"}, "conduction offset": {"bar": "missed, with a mean error in a change of 0.70 eV, against a bar of 0.35 and 1.42 for predicting no change", "least_change_taken_as_resolved": "0.95 eV"}}}, "known_limit": "Our DFT code often warns that a k-mesh, which is shifted off Γ, lacks the crystal's symmetry. For 107 bulk crystals with that warning, the HSE06 gaps were within 0.1 eV of VASP's. Its effect on the slabs is untested.", "warnings": ["Nothing tests how far the two crystals would react in time, or whether this interface could be grown. Other faces, endings or oxygen contents can give very different values."], "caution": "Some of these results are doubtful; see the notes after them.", "substrate": {"formula": "InP", "space_group": "F-43m", "lattice_lengths_A": [5.886, 5.886, 5.886], "face": "(110)", "cells_in_the_ending": 1, "outer_planes_before_relaxing": "InP, InP at 2.1 Å", "on_the_relaxed_bare_face": "each element's outermost atom lies at a depth of 0.0 Å for P and 0.7 Å for In", "hse06_gap_eV": 1.38, "r2scan_rvv10_gap_without_spin_orbit_coupling_eV": 1.06, "spin_orbit_coupling_included": true, "bare_ionisation_energy_eV": 5.62, "bare_electron_affinity_eV": 4.24}, "film": {"formula": "AgAlSe2", "space_group": "I-42d", "lattice_lengths_A": [5.976, 5.976, 10.875], "face": "(101)", "cells_in_the_ending": 1, "outer_planes_before_relaxing": "Ag, Se at 0.7 Å, Ag at 1.3 Å, Se at 2.2 Å", "on_the_relaxed_bare_face": "each element's outermost atom lies at a depth of 0.0 Å for Se, 0.6 Å for Ag and 2.2 Å for Al", "note": "The lattice lengths are the unstrained crystal's, and the bare levels the strained film's.", "hse06_gap_eV": 2.31, "r2scan_rvv10_gap_without_spin_orbit_coupling_eV": 1.78, "spin_orbit_coupling_included": true, "bare_ionisation_energy_eV": 6.16, "bare_electron_affinity_eV": 3.85}, "fit": "2 cells of AgAlSe₂(101) on 3 of InP(110), with [010] along [001], in 73.5 Å² and 130 atoms; the film is strained by +0.6% and −1.5% in the plane and +0.7% along its normal", "values": {"valence_offset_eV": -0.66, "conduction_offset_eV": 0.27, "work_of_separation_J_per_m2": 0.63, "shortest_distance_across_A": 2.46, "interface_dipole_eV": -0.11, "alignment": "straddling (type I), with the lower conduction edge in InP and the higher valence edge in InP"}, "standard_errors": {}, "definitions": {"valence_offset_eV": "The film's valence edge less the substrate's.", "conduction_offset_eV": "The film's conduction edge less the substrate's.", "work_of_separation_J_per_m2": "The energy to part the interface into two relaxed slabs, with the film still strained.", "shortest_distance_across_A": "The shortest distance between an atom of the substrate and one of the film.", "interface_dipole_eV": "How far joining raises the film's levels against the substrate's, from where a common vacuum level puts them."}, "search": ["the learned potential PET-MAD, with D3's dispersion, relaxed 32 placings of 2 pairs of endings, and has a work of separation of 0.61 J/m² for this one", "InP ends, before relaxing and in one cell of its face, in InP, InP at 2.1 Å", "AgAlSe₂ ends, before relaxing and in one cell of its face, in Ag, Se at 0.7 Å, Ag at 1.3 Å, Se at 2.2 Å"], "other_endings": ["in the same DFT with AgAlSe₂ ending in Se, Al at 0.5 Å, Se at 1.1 Å, Al at 1.8 Å, which ranks 0.04 J/m² behind: valence offset −0.49 eV, conduction offset +0.44 eV, dipole +0.29 eV and work of separation 0.59 J/m², with a bare ionisation energy of 6.40 eV for AgAlSe₂ and Se–P nearest across (its joined cell's furthest atom, of In, moved 0.51 Å)"], "bonding": "shortest distance across 2.46 Å (Ag–P, the film's atom first); contacts within 1.17 times their covalent radii and 0.7 Å of both atoms' shortest: Ag–P 4.1 per nm² at 2.46–2.48 Å, Se–In 2.7 per nm² at 2.65–2.79 Å, Ag–In 1.4 per nm² at 3.11 Å", "structure": {"cell_A": [[0.0, 5.886, 0.0], [-12.486, 0.0, 0.0], [0.0, 0.0, 56.0]], "symbols": "In P In P In P In P In P In P In P In P In P In P In P In P In P In P In P In P In P In P In P In P In P In P In P In P In P In P In P In P In P In P In P In P In P Se Al Se Al Se Ag Se Ag Se Al Se Al Se Ag Se Ag Se Al Se Al Se Ag Se Ag Se Al Se Al Se Ag Se Ag Se Al Se Al Se Ag Se Ag Se Al Se Al Se Ag Se Ag Se Al Se Al Se Ag Se Ag Se Al Se Al Se Ag Se Ag", "substrate_atoms": 66, "positions_from_the_learned_potential_A": [[-8.33, 5.47, 7.43], [-6.24, 4.23, 6.77], [-6.24, 2.93, 8.99], [-8.32, 1.47, 9.09], [-8.32, 5.87, 11.18], [-6.24, 4.38, 11.12], [-6.24, 2.94, 13.23], [-8.32, 1.47, 13.23], [-8.32, 0.0, 15.31], [-6.24, 4.41, 15.31], [-6.24, 2.94, 17.39], [-8.32, 1.47, 17.39], [-8.32, 0.0, 19.47], [-6.24, 4.41, 19.47], [-6.24, 2.94, 21.55], [-8.32, 1.47, 21.55], [-8.33, 0.0, 23.63], [-6.25, 4.42, 23.6], [-6.26, 2.94, 25.68], [-8.33, 1.44, 25.72], [-8.39, 5.69, 27.69], [-6.27, 4.34, 27.76], [-4.16, 5.47, 7.43], [-2.08, 4.23, 6.77], [-2.08, 2.93, 8.99], [-4.16, 1.47, 9.09], [-4.16, 5.87, 11.18], [-2.08, 4.38, 11.12], [-2.08, 2.94, 13.23], [-4.16, 1.47, 13.23], [-4.16, 0.0, 15.31], [-2.08, 4.41, 15.31], [-2.08, 2.94, 17.39], [-4.16, 1.47, 17.39], [-4.16, 0.0, 19.47], [-2.08, 4.41, 19.47], [-2.08, 2.94, 21.55], [-4.16, 1.47, 21.55], [-4.15, 5.87, 23.61], [-2.09, 4.37, 23.7], [-2.12, 2.91, 25.83], [-4.18, 1.45, 25.68], [-4.16, 5.73, 27.66], [-2.03, 4.4, 27.98], [-0.0, 5.47, 7.43], [-10.41, 4.23, 6.77], [-10.4, 2.93, 8.99], [-12.48, 1.47, 9.09], [-12.48, 5.87, 11.18], [-10.4, 4.38, 11.12], [-10.41, 2.94, 13.23], [0.0, 1.47, 13.23], [0.0, 0.0, 15.31], [-10.41, 4.41, 15.31], [-10.41, 2.94, 17.39], [0.0, 1.47, 17.39], [0.0, 0.0, 19.47], [-10.41, 4.41, 19.47], [-10.41, 2.94, 21.55], [0.0, 1.47, 21.55], [-0.02, 5.86, 23.6], [-10.41, 4.41, 23.64], [-10.36, 2.95, 25.74], [-12.48, 1.54, 25.63], [-12.45, 5.64, 27.35], [-10.48, 4.26, 27.92], [-10.34, 4.34, 49.23], [-8.61, 5.36, 48.11], [-6.49, 4.41, 48.41], [-4.71, 5.76, 47.56], [-9.01, 1.46, 46.95], [-6.92, 2.98, 46.25], [-5.19, 1.1, 45.53], [-9.49, 5.72, 44.93], [-7.47, 4.27, 44.02], [-5.65, 5.73, 43.56], [-9.97, 1.52, 42.9], [-8.06, 2.79, 42.24], [-6.23, 1.32, 41.78], [-10.46, 5.74, 40.92], [-8.53, 4.05, 40.27], [-6.6, 5.73, 39.61], [-10.82, 1.32, 38.75], [-8.99, 2.79, 38.29], [-7.08, 1.52, 37.63], [-5.16, 2.79, 36.97], [-9.58, 4.26, 36.51], [-7.57, 5.74, 35.64], [-5.64, 4.05, 35.0], [-9.96, 2.83, 34.32], [-7.91, 1.34, 33.55], [-5.99, 2.69, 33.12], [-10.32, 4.42, 32.24], [-8.37, 5.74, 31.75], [-6.53, 4.25, 31.4], [-10.9, 2.95, 29.98], [-8.65, 1.27, 29.87], [-6.37, 2.44, 29.37], [-4.1, 1.4, 49.23], [-2.37, 2.41, 48.11], [-0.25, 1.46, 48.41], [-10.96, 2.81, 47.56], [-2.77, 4.4, 46.95], [-0.68, 0.03, 46.25], [-11.43, 4.04, 45.53], [-3.25, 2.78, 44.93], [-1.23, 1.32, 44.02], [-11.89, 2.79, 43.56], [-3.73, 4.47, 42.9], [-1.81, 5.73, 42.24], [-12.48, 4.26, 41.78], [-4.22, 2.79, 40.92], [-2.29, 1.11, 40.27], [-0.36, 2.79, 39.61], [-4.58, 4.27, 38.75], [-2.75, 5.73, 38.29], [-0.83, 4.47, 37.63], [-11.4, 5.73, 36.97], [-3.34, 1.32, 36.51], [-1.32, 2.79, 35.64], [-11.88, 1.11, 35.0], [-3.31, 5.21, 34.64], [-1.53, 4.12, 33.06], [-12.19, 5.73, 32.93], [-3.98, 1.41, 32.96], [-2.41, 2.27, 31.4], [-0.28, 1.19, 30.98], [-4.91, 0.17, 30.7], [-3.7, 1.98, 29.34], [-1.54, 4.66, 30.39]], "relaxed_positions_A": [[-8.33, 5.47, 7.43], [-6.24, 4.23, 6.77], [-6.24, 2.93, 8.99], [-8.32, 1.47, 9.09], [-8.32, 5.87, 11.18], [-6.24, 4.38, 11.12], [-6.24, 2.94, 13.23], [-8.32, 1.47, 13.23], [-8.32, 0.0, 15.31], [-6.24, 4.41, 15.31], [-6.24, 2.94, 17.39], [-8.32, 1.47, 17.39], [-8.32, 0.0, 19.47], [-6.24, 4.41, 19.47], [-6.24, 2.94, 21.55], [-8.32, 1.47, 21.55], [-8.33, 0.01, 23.63], [-6.25, 4.42, 23.6], [-6.27, 2.95, 25.68], [-8.34, 1.44, 25.73], [-8.38, 5.68, 27.7], [-6.28, 4.31, 27.78], [-4.16, 5.47, 7.43], [-2.08, 4.23, 6.77], [-2.08, 2.93, 8.99], [-4.16, 1.47, 9.09], [-4.16, 5.87, 11.18], [-2.08, 4.38, 11.12], [-2.08, 2.94, 13.23], [-4.16, 1.47, 13.23], [-4.16, 0.0, 15.31], [-2.08, 4.41, 15.31], [-2.08, 2.94, 17.39], [-4.16, 1.47, 17.39], [-4.16, 0.0, 19.47], [-2.08, 4.41, 19.47], [-2.08, 2.94, 21.55], [-4.16, 1.47, 21.55], [-4.15, 5.87, 23.62], [-2.09, 4.37, 23.7], [-2.12, 2.92, 25.85], [-4.19, 1.46, 25.7], [-4.19, 5.72, 27.67], [-2.01, 4.44, 27.97], [-0.0, 5.47, 7.43], [-10.41, 4.23, 6.77], [-10.4, 2.93, 8.99], [-12.48, 1.47, 9.09], [-12.48, 5.87, 11.18], [-10.4, 4.38, 11.12], [-10.41, 2.94, 13.23], [0.0, 1.47, 13.23], [0.0, 0.0, 15.31], [-10.41, 4.41, 15.31], [-10.41, 2.94, 17.39], [0.0, 1.47, 17.39], [0.0, 0.0, 19.47], [-10.41, 4.41, 19.47], [-10.41, 2.94, 21.55], [0.0, 1.47, 21.55], [-0.02, 5.86, 23.6], [-10.41, 4.42, 23.63], [-10.37, 2.96, 25.73], [-12.48, 1.55, 25.63], [-12.42, 5.68, 27.38], [-10.47, 4.25, 27.93], [-10.34, 4.32, 49.26], [-8.61, 5.34, 48.14], [-6.49, 4.39, 48.43], [-4.71, 5.74, 47.58], [-9.0, 1.44, 46.97], [-6.92, 2.96, 46.28], [-5.18, 1.08, 45.56], [-9.49, 5.7, 44.95], [-7.47, 4.24, 44.05], [-5.64, 5.71, 43.59], [-9.97, 1.5, 42.93], [-8.05, 2.77, 42.26], [-6.23, 1.3, 41.8], [-10.46, 5.72, 40.94], [-8.53, 4.03, 40.29], [-6.59, 5.71, 39.64], [-10.81, 1.3, 38.77], [-8.99, 2.77, 38.32], [-7.07, 1.5, 37.66], [-5.16, 2.77, 36.99], [-9.58, 4.24, 36.53], [-7.56, 5.72, 35.67], [-5.63, 4.03, 35.02], [-9.97, 2.83, 34.32], [-7.91, 1.34, 33.58], [-5.98, 2.68, 33.13], [-10.32, 4.41, 32.25], [-8.36, 5.73, 31.77], [-6.51, 4.25, 31.42], [-10.87, 2.93, 29.97], [-8.64, 1.26, 29.89], [-6.35, 2.42, 29.38], [-4.09, 1.38, 49.26], [-2.36, 2.39, 48.14], [-0.25, 1.44, 48.43], [-10.95, 2.79, 47.58], [-2.76, 4.38, 46.97], [-0.67, 0.01, 46.28], [-11.43, 4.02, 45.56], [-3.24, 2.76, 44.95], [-1.22, 1.3, 44.05], [-11.88, 2.77, 43.59], [-3.72, 4.44, 42.93], [-1.81, 5.71, 42.26], [-12.47, 4.24, 41.8], [-4.21, 2.77, 40.94], [-2.29, 1.09, 40.29], [-0.35, 2.77, 39.64], [-4.57, 4.24, 38.77], [-2.74, 5.71, 38.32], [-0.83, 4.44, 37.66], [-11.4, 5.71, 36.99], [-3.33, 1.3, 36.53], [-1.32, 2.77, 35.67], [-11.88, 1.09, 35.02], [-3.31, 5.19, 34.63], [-1.52, 4.11, 33.07], [-12.19, 5.72, 32.94], [-3.97, 1.4, 32.96], [-2.4, 2.25, 31.39], [-0.28, 1.17, 31.0], [-4.9, 0.19, 30.67], [-3.68, 2.01, 29.34], [-1.59, 4.62, 30.4]], "largest_force_eV_per_A": 0.034}, "notes_on_the_results": {"warnings": ["The joined cell has rearranged, moving an atom of Se in AgAlSe₂ by 2.3 Å, and another search could end elsewhere."]}, "run_times": ["structure search with the learned potential PET-MAD and D3 (130 atoms): 417 s on 16 vCPUs (AMD EPYC).", "r²SCAN+rVV10 potentials and edges of a bulk crystal in our DFT code, 2 runs (2 to 8 atoms): 6 to 13 s each on 16 vCPUs (AMD EPYC, Intel Xeon).", "HSE06 band edges of a bulk crystal in our DFT code, 2 runs (2 to 8 atoms): 9 to 19 s each on 16 vCPUs (AMD EPYC, Intel Xeon).", "r²SCAN+rVV10 relaxation of a slab in our DFT code, 5 runs (64 to 130 atoms): 67 to 416 s each on 16 vCPUs (AMD EPYC).", "r²SCAN+rVV10 single point of a slab in our DFT code, 5 runs (64 to 130 atoms): 34 to 231 s each on 16 vCPUs (AMD EPYC)."]}